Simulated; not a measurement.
{"material": "Fm-3m Ac(100) on P6₃mc BeO(10-10)", "family": "metals on semiconductors and insulators", "design": {"substrate": "BeO", "film": "Ac", "fit": 1}, "method": "One abrupt interface between two stoichiometric slabs in vacuum, at 0 K, with the film strained to the substrate. Indices are on the axes of each space group's standard setting. Each crystal was relaxed beforehand in r²SCAN+rVV10 in VASP. The learned potential PET-MAD ranked its faces and endings, and with D3 chose the arrangement, and but for magnetic metals and some other magnets set the film's thinning and inner displacements and each slab's far face, which DFT holds as they are. r²SCAN+rVV10 in our DFT code (PAW, 480 eV, dipole correction) relaxed up to 6 Å on each side of the interface, and the same atoms of each slab alone, for up to three pairs of endings. The values are those of the pair with the highest work of separation less the cost of its two cuts, which is the potential's less what the bare slabs gain in DFT. Band edges are those of the unstrained bulk crystals in HSE06, plus any spin–orbit shift from r²SCAN in VASP, lined up by the atoms' potentials in each slab's middle, and followed to the interface along any field there.", "check_against_measurements": {"summary": "The barriers were compared with published measurements on 249 pairs, whatever face was measured and with a pair's two barriers related by its measured gap, and were 0.45 eV off for electrons and 0.53 for holes (root mean square), with the largest misses on wide gaps. Their differences between two substrates under one metal beat predicting none, though for electrons only narrowly without the gaps of over 5 eV, but those between two metals on one substrate didn't: they were 0.44 eV off against 0.38, though 70% of those measured at 0.2 eV or more had the right sign. The works were compared with those of 62 pairs, mostly from liquid drops on ceramics or glass and then raised by 28% (the median by which the solid metals' calculated surface energies exceed their liquids' measured surface tensions), and were 0.76 J/m² too high on average, most of all on nitrides, SiC and diamond, and their differences were worse than predicting none (1.04 against 0.54 J/m²). The dipole is unchecked. Where two metals' barriers were calculated to differ by 0.65 eV or more, the measured difference was typically a third of that, so a ranking of metals is the calculation's, and may not hold in real contacts. The 25 electron barriers that were calculated at 0.6 eV or less, with 1.5 eV or more for holes, were 0.5 eV too low on average. About a fifth of the library was added after this comparison: most of its magnets, ordered alloys and semimetals, every crystal of over 24 atoms, and those with Pr, Nd or a noble gas. Eleven electron barriers with those metals, seven of them Cr's, were then 0.77 eV off, or 0.43 without Cr on BN, which was 2.2 eV too low. Three more were stopped unfinished.", "properties": {"electron barrier": {"bar": "missed, with an error in a change of substrate of 0.63 eV, against a bar of 0.40 and 1.31 for predicting no change", "least_change_taken_as_resolved": "0.65 eV"}, "hole barrier": {"bar": "missed, with an error in a change of substrate of 0.80 eV, against a bar of 0.40 and 1.71 for predicting no change", "least_change_taken_as_resolved": "0.8 eV"}}, "failed": {"a barrier's change between two metals on one substrate": "an error of 0.44 eV, against a bar of 0.40 and 0.38 for predicting no change", "work of separation": "an error in a change of 1.04 J/m², against a bar of 0.45 and 0.54 for predicting no change"}}, "known_limit": "Against measurements of liquid metals on crystals with a gap, this method's works of separation did worse than predicting no change. They are those of ideal, clean faces, and can be many times the measured ones, above all on diamond, SiC and nitrides.", "warnings": ["Nothing tests how far the two crystals would react in time, or whether this interface could be grown. Other faces, endings or oxygen contents can give very different values."], "substrate": {"formula": "BeO", "space_group": "P6_3mc", "lattice_lengths_A": [2.689, 2.689, 4.366], "face": "(10-10)", "cells_in_the_ending": 1, "outer_planes_before_relaxing": "BeO, BeO at 0.8 Å, BeO at 2.3 Å", "on_the_relaxed_bare_face": "each element's outermost atom lies at a depth of 0.0 Å for O and 0.2 Å for Be", "hse06_gap_eV": 9.59, "r2scan_rvv10_gap_without_spin_orbit_coupling_eV": 8.51, "spin_orbit_coupling_included": false, "bare_ionisation_energy_eV": 8.48, "bare_electron_affinity_eV": -1.11}, "film": {"formula": "Ac", "space_group": "Fm-3m", "lattice_lengths_A": [5.657, 5.657, 5.657], "face": "(100)", "cells_in_the_ending": 1, "outer_planes_before_relaxing": "Ac, Ac at 2.8 Å", "note": "The lattice lengths are the unstrained crystal's, and the bare levels the strained film's.", "bare_work_function_eV": 2.69}, "fit": "3 cells of Ac(100) on 4 of BeO(10-10), with [001] along [1-210], in 47.0 Å² and 127 atoms; the film is strained by +2.9% and −5.0% in the plane and +1.5% along its normal", "values": {"electron_barrier_eV": 3.86, "hole_barrier_eV": 5.74, "work_of_separation_J_per_m2": 0.86, "shortest_distance_across_A": 2.75, "interface_dipole_eV": -0.06}, "standard_errors": {}, "definitions": {"electron_barrier_eV": "The substrate's conduction edge less the Fermi level.", "hole_barrier_eV": "The Fermi level less the substrate's valence edge.", "work_of_separation_J_per_m2": "The energy to part the interface into two relaxed slabs, with the film still strained.", "shortest_distance_across_A": "The shortest distance between an atom of the substrate and one of the film.", "interface_dipole_eV": "How far joining raises the film's levels against the substrate's, from where a common vacuum level puts them."}, "search": ["the learned potential PET-MAD, with D3's dispersion, relaxed 32 placings, and has a work of separation of 1.29 J/m² for this one", "BeO ends, before relaxing and in one cell of its face, in BeO, BeO at 0.8 Å, BeO at 2.3 Å"], "other_endings": [], "bonding": "shortest distance across 2.75 Å (Ac–O, the film's atom first); contacts within 1.17 times their covalent radii and 0.7 Å of both atoms' shortest: Ac–O 8.5 per nm² at 2.75–2.77 Å, Ac–Be 14.9 per nm² at 3.08–3.42 Å", "structure": {"cell_A": [[-5.377, 0.0, 0.0], [-2.689, -8.732, 0.0], [0.0, 0.0, 43.2]], "symbols": "Be O Be O Be O Be O Be O Be O Be O Be O Be O Be O Be O Be O Be O Be O Be O Be O Be O Be O Be O Be O Be O Be O Be O Be O Be O Be O Be O Be O Be O Be O Be O Be O Be O Be O Be O Be O Be O Be O Be O Be O Be O Be O Be O Be O Be O Be O Be O Be O Be O Be O Be O Be O Be O Be O Be O Be O Ac Ac Ac Ac Ac Ac Ac Ac Ac Ac Ac Ac Ac Ac Ac", "substrate_atoms": 112, "positions_from_the_learned_potential_A": [[-2.69, -0.14, 7.78], [-2.69, -1.62, 7.56], [-4.03, -2.17, 8.19], [-4.04, -3.83, 8.26], [-4.03, -0.02, 9.88], [-4.03, -1.64, 9.85], [-2.69, -2.17, 10.6], [-2.69, -3.83, 10.61], [-2.69, -0.0, 12.16], [-2.69, -1.65, 12.16], [-4.03, -2.18, 12.94], [-4.03, -3.83, 12.94], [-4.03, -0.0, 14.49], [-4.03, -1.65, 14.49], [-2.69, -2.18, 15.27], [-2.69, -3.83, 15.27], [-2.69, -0.0, 16.82], [-2.69, -1.65, 16.82], [-4.03, -2.18, 17.59], [-4.03, -3.83, 17.59], [-6.71, -8.73, 19.12], [-4.03, -1.64, 19.18], [-5.38, -2.19, 19.87], [-5.38, -3.82, 19.9], [-2.69, -0.01, 21.54], [-2.69, -1.65, 21.57], [-4.06, -2.26, 22.16], [-4.06, -3.82, 22.23], [-5.38, -0.14, 7.78], [-5.38, -1.62, 7.56], [-1.35, -2.17, 8.19], [-1.35, -3.83, 8.26], [-1.34, -0.02, 9.88], [-1.35, -1.64, 9.85], [-5.38, -2.17, 10.6], [-5.38, -3.83, 10.61], [-5.38, -0.0, 12.16], [-5.38, -1.65, 12.16], [-1.34, -2.18, 12.94], [-1.34, -3.83, 12.94], [-1.34, -0.0, 14.49], [-1.34, -1.65, 14.49], [-5.38, -2.18, 15.27], [-5.38, -3.83, 15.27], [-5.38, -0.0, 16.82], [-5.38, -1.65, 16.82], [-1.34, -2.18, 17.59], [-1.34, -3.83, 17.59], [-4.04, -8.73, 19.12], [-1.35, -1.64, 19.18], [-2.69, -2.2, 19.9], [-2.69, -3.82, 19.94], [-0.0, -0.0, 21.42], [-5.38, -1.64, 21.49], [-1.31, -2.26, 22.16], [-1.31, -3.82, 22.23], [-2.69, -4.51, 7.78], [-2.69, -5.99, 7.56], [-4.03, -6.54, 8.19], [-4.04, -8.19, 8.26], [-4.03, -4.38, 9.88], [-4.03, -6.01, 9.85], [-2.69, -6.54, 10.6], [-2.69, -8.2, 10.61], [-2.69, -4.37, 12.16], [-2.69, -6.02, 12.16], [-4.03, -6.55, 12.94], [-4.03, -8.2, 12.94], [-4.03, -4.37, 14.49], [-4.03, -6.02, 14.49], [-2.69, -6.55, 15.27], [-2.69, -8.2, 15.27], [-2.69, -4.37, 16.82], [-2.69, -6.02, 16.82], [-4.03, -6.55, 17.59], [-4.03, -8.2, 17.59], [-4.02, -4.36, 19.12], [-4.04, -6.01, 19.16], [-5.38, -6.57, 19.86], [-5.38, -8.2, 19.94], [-2.69, -4.35, 21.52], [-2.69, -6.0, 21.48], [-4.03, -6.63, 22.07], [-4.0, -8.17, 22.21], [-5.38, -4.51, 7.78], [-5.38, -5.99, 7.56], [-6.72, -6.54, 8.19], [-6.72, -8.19, 8.26], [-6.72, -4.38, 9.88], [-6.72, -6.01, 9.85], [-5.38, -6.54, 10.6], [-5.38, -8.2, 10.61], [-5.38, -4.37, 12.16], [-5.38, -6.02, 12.16], [-6.72, -6.55, 12.94], [-6.72, -8.2, 12.94], [-6.72, -4.37, 14.49], [-6.72, -6.02, 14.49], [-5.38, -6.55, 15.27], [-5.38, -8.2, 15.27], [-5.38, -4.37, 16.82], [-5.38, -6.02, 16.82], [-6.72, -6.55, 17.59], [-6.72, -8.2, 17.59], [-1.35, -4.36, 19.12], [-6.72, -6.01, 19.17], [-2.69, -6.55, 19.86], [-2.69, -8.19, 19.89], [-5.38, -4.34, 21.41], [-5.38, -6.0, 21.5], [-6.73, -6.63, 22.06], [-6.75, -8.17, 22.21], [-2.7, -2.13, 35.64], [-5.39, -2.14, 33.0], [-2.69, -2.15, 30.3], [-5.39, -2.21, 27.73], [-2.7, -2.08, 25.43], [-5.39, -5.04, 35.64], [-2.7, -5.05, 33.0], [-5.38, -5.06, 30.3], [-2.69, -5.14, 27.55], [-5.37, -4.69, 24.42], [-2.7, -7.96, 35.64], [-5.39, -7.96, 33.0], [-2.69, -7.98, 30.3], [-5.38, -7.81, 27.59], [-2.69, -8.22, 24.48]], "relaxed_positions_A": [[-2.69, -0.14, 7.78], [-2.69, -1.62, 7.56], [-4.03, -2.17, 8.19], [-4.04, -3.83, 8.26], [-4.03, -0.02, 9.88], [-4.03, -1.64, 9.85], [-2.69, -2.17, 10.6], [-2.69, -3.83, 10.61], [-2.69, -0.0, 12.16], [-2.69, -1.65, 12.16], [-4.03, -2.18, 12.94], [-4.03, -3.83, 12.94], [-4.03, -0.0, 14.49], [-4.03, -1.65, 14.49], [-2.69, -2.18, 15.27], [-2.69, -3.83, 15.27], [-2.69, -0.0, 16.82], [-2.69, -1.65, 16.82], [-4.03, -2.18, 17.59], [-4.03, -3.83, 17.59], [-6.72, -8.73, 19.16], [-4.03, -1.65, 19.15], [-5.38, -2.18, 19.9], [-5.38, -3.83, 19.89], [-2.69, -0.0, 21.59], [-2.69, -1.66, 21.57], [-4.08, -2.26, 22.19], [-4.06, -3.83, 22.22], [-5.38, -0.14, 7.78], [-5.38, -1.62, 7.56], [-1.35, -2.17, 8.19], [-1.35, -3.83, 8.26], [-1.34, -0.02, 9.88], [-1.35, -1.64, 9.85], [-5.38, -2.17, 10.6], [-5.38, -3.83, 10.61], [-5.38, -0.0, 12.16], [-5.38, -1.65, 12.16], [-1.34, -2.18, 12.94], [-1.34, -3.83, 12.94], [-1.34, -0.0, 14.49], [-1.34, -1.65, 14.49], [-5.38, -2.18, 15.27], [-5.38, -3.83, 15.27], [-5.38, -0.0, 16.82], [-5.38, -1.65, 16.82], [-1.34, -2.18, 17.59], [-1.34, -3.83, 17.59], [-4.04, -8.73, 19.16], [-1.35, -1.65, 19.15], [-2.69, -2.19, 19.94], [-2.69, -3.82, 19.92], [0.0, 0.0, 21.47], [-5.38, -1.64, 21.45], [-1.29, -2.26, 22.19], [-1.32, -3.83, 22.22], [-2.69, -4.51, 7.78], [-2.69, -5.99, 7.56], [-4.03, -6.54, 8.19], [-4.04, -8.19, 8.26], [-4.03, -4.38, 9.88], [-4.03, -6.01, 9.85], [-2.69, -6.54, 10.6], [-2.69, -8.2, 10.61], [-2.69, -4.37, 12.16], [-2.69, -6.02, 12.16], [-4.03, -6.55, 12.94], [-4.03, -8.2, 12.94], [-4.03, -4.37, 14.49], [-4.03, -6.02, 14.49], [-2.69, -6.55, 15.27], [-2.69, -8.2, 15.27], [-2.69, -4.37, 16.82], [-2.69, -6.02, 16.82], [-4.03, -6.55, 17.59], [-4.03, -8.2, 17.59], [-4.03, -4.36, 19.15], [-4.04, -6.02, 19.15], [-5.38, -6.57, 19.9], [-5.38, -8.2, 19.94], [-2.69, -4.35, 21.55], [-2.69, -6.0, 21.45], [-4.02, -6.63, 22.08], [-4.0, -8.17, 22.23], [-5.38, -4.51, 7.78], [-5.38, -5.99, 7.56], [-6.72, -6.54, 8.19], [-6.72, -8.19, 8.26], [-6.72, -4.38, 9.88], [-6.72, -6.01, 9.85], [-5.38, -6.54, 10.6], [-5.38, -8.2, 10.61], [-5.38, -4.37, 12.16], [-5.38, -6.02, 12.16], [-6.72, -6.55, 12.94], [-6.72, -8.2, 12.94], [-6.72, -4.37, 14.49], [-6.72, -6.02, 14.49], [-5.38, -6.55, 15.27], [-5.38, -8.2, 15.27], [-5.38, -4.37, 16.82], [-5.38, -6.02, 16.82], [-6.72, -6.55, 17.59], [-6.72, -8.2, 17.59], [-1.35, -4.36, 19.15], [-6.72, -6.02, 19.15], [-2.69, -6.55, 19.89], [-2.69, -8.19, 19.9], [-5.38, -4.34, 21.44], [-5.38, -6.01, 21.5], [-6.74, -6.63, 22.1], [-6.75, -8.17, 22.23], [-2.7, -2.09, 35.87], [-5.38, -2.1, 33.23], [-2.69, -2.11, 30.53], [-5.37, -2.12, 27.83], [-2.68, -2.05, 25.26], [-5.39, -5.0, 35.87], [-2.69, -5.01, 33.23], [-5.38, -5.02, 30.53], [-2.69, -4.99, 27.6], [-5.4, -4.6, 24.51], [-2.7, -7.92, 35.87], [-5.38, -7.92, 33.23], [-2.69, -7.94, 30.53], [-5.37, -7.92, 27.7], [-2.68, -8.15, 24.66]], "largest_force_eV_per_A": 0.075}, "run_times": ["structure search with the learned potential PET-MAD and D3 (127 atoms): 306 s on 16 vCPUs (AMD EPYC).", "r²SCAN+rVV10 potentials and edges of a bulk crystal in our DFT code (4 atoms): 3 s on 16 vCPUs (AMD EPYC).", "HSE06 band edges of a bulk crystal in our DFT code (4 atoms): 4 s on 16 vCPUs (AMD EPYC).", "r²SCAN+rVV10 relaxation of a slab in our DFT code, 2 runs (15 to 127 atoms): 88 to 1,620 s each on 16 vCPUs (AMD EPYC, Intel Xeon).", "r²SCAN+rVV10 single point of a slab in our DFT code, 2 runs (15 to 127 atoms): 29 to 331 s each on 16 vCPUs (AMD EPYC).", "r²SCAN+rVV10 relaxation of a slab in our DFT code (112 atoms): 59 s on 16 vCPUs (AMD EPYC).", "r²SCAN+rVV10 single point of a slab in our DFT code (112 atoms): 51 s on 16 vCPUs (AMD EPYC)."]}